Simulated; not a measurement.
{"property": "how strain changes a point defect's energies", "host": "germanium", "formula": "Ge", "defect": "Sn on a site of Ge", "symbol": "Sn_Ge", "method": "Plane-wave PAW DFT, in a supercell of 256 sites with one k-point away from Γ, Gaussian smearing of 0.01 eV and no symmetry, at 0 K and without vibrations, dispersion or spin–orbit coupling. Each charge starts from its own lowest site, structure and spin, which a search of many sites, rebonded shapes and random moves had found in r²SCAN and HSE06, without strain and with an older build. HSE06 relaxed the atoms to 0.005 eV/Å without strain, and to 0.01 at each strain of the series. DD-r²SCAN and r²SCAN each moved the atoms again, without strain. Each method has its own lattice and elastic constants, and its cutoff's middle is 390 eV in HSE06, 450 eV in DD-r²SCAN and 450 eV in r²SCAN. DD-r²SCAN is a dielectric-dependent global hybrid on r²SCAN, whose 5.8% of exact exchange is the inverse of r²SCAN's optical permittivity. Each relaxed cell was searched for lower electronic states. A strained one starts from the unstrained structure and magnetic order, so another form may come lower under strain. Dipoles come from the stress less the perfect supercell's, averaged over the defect's own symmetry.", "known_error": "Against measurements, and as a share of their mean size, HSE06 missed the volumes of 12 dopants in Si, Ge, GaAs and diamond by 20% on average, the pressure shifts of 16 levels in Si, Ge, GaAs and InP by 19%, and the traceless dipoles of 6 defects in Si and diamond by 26%, with every clear sign right. Most of those levels' shifts are largely the band's own. No other host was checked, and so no oxide or nitride.", "definitions": "Strain and stress are positive in tension. The conventional cell's a lies along x and its b in the plane of x and y, and tensors are listed as xx, yy, zz, yz, xz and xy. The elastic dipole is minus the formation energy's slope in the strain, with the atoms' chemical potentials fixed. The relaxation volume is that energy's slope in the pressure, where 1 Å³ is 6.24 meV/GPa. It's the crystal's change of volume at a fixed number of sites. An atom's listed neighbours are only its nearest, and may leave out bonds that are over about a tenth longer. Germanium's gap and conduction edge are taken at L, as in the real crystal, though a method can put Γ lower. Under biaxial strain the crystal is a film on the named plane with a free face, and under uniaxial stress a bar along the named direction with free sides, both by linear elasticity.", "notes": ["In this host relaxation volumes, and the slopes that follow from them, depend on the supercell's size. In r²SCAN a larger supercell changed 9 of 13 tested states' relaxation volumes in this host by 12 to 36%."], "host_crystal": {"space_group": "Fd-3m", "a_b_c_Å": {"HSE06": [5.686, 5.686, 5.686], "DD-r²SCAN": [5.667, 5.667, 5.667], "r²SCAN": [5.676, 5.676, 5.676]}, "volume_per_atom_Å3": {"HSE06": 22.98, "DD-r²SCAN": 22.75, "r²SCAN": 22.86}, "bulk_modulus_GPa": {"HSE06": 72, "DD-r²SCAN": 74, "r²SCAN": 72}, "elastic_constants_in_HSE06_GPa": {"C11": 128, "C12": 44, "C44": 68}, "band_gap_eV": {"HSE06": 0.74, "DD-r²SCAN": 0.67, "r²SCAN": 0.43}, "gap_under_pressure_meV_per_GPa": {"HSE06": 50.6, "DD-r²SCAN": 48.3, "r²SCAN": 46.5}}, "states": [{"charge": 0, "net_spin_μB": 0, "structure_in_HSE06": {"point_group_within_0.04_Å": "-43m", "in_words": "One Sn has 4 Ge at 2.59 Å, and lies on a site of Ge, which in the perfect crystal has 4 neighbours at a mean 2.46 Å.", "nearest_atoms_Å": ["Sn 0.00 0.00 0.00", "Ge -1.50 1.50 1.50", "Ge 1.50 -1.50 1.50", "Ge -1.50 -1.50 -1.50", "Ge 1.50 1.50 -1.50"]}, "Bader_charges_and_volumes_in_HSE06": "Sn +0.34 e and 27.1 Å³", "elastic_dipole_eV": {"HSE06": [4.8, 4.8, 4.8, 0.0, 0.0, 0.0], "DD-r²SCAN": [5.0, 5.0, 5.0, 0.0, 0.0, 0.0], "r²SCAN": [4.9, 4.9, 4.9, 0.0, 0.0, 0.0]}, "relaxation_volume_Å3": {"HSE06": 10.7, "DD-r²SCAN": 10.9, "r²SCAN": 11.0}, "slopes_of_the_formation_energy": {"meV_per_%_of_biaxial_strain": {"(0 0 1)": {"HSE06": -63, "DD-r²SCAN": -65, "r²SCAN": -64}}, "meV_per_%_of_strain_under_uniaxial_stress": {"[1 1 0]": {"HSE06": -31, "DD-r²SCAN": -32, "r²SCAN": -32}}}}], "agreement_of_the_methods": "Each of the defect's volumes and slopes has 3 methods. Of the 3 that aren't close to zero, they agree on every sign, and their range is a median 4% of the largest size.", "series_in_HSE06": {"hydrostatic_pressure": {"volume_change_%": [-1.5, 0.0, 1.5], "pressure_GPa": [1.13, 0.0, -1.04], "band_gap_eV": [0.796, 0.74, 0.686], "charge_0": {"change_in_formation_energy_meV": [74, 0, -71], "mean_distance_from_Sn_to_its_4_nearest_Ge_Å": [2.58, 2.593, 2.606]}}, "biaxial_strain_on_(0 0 1)": {"strain_%": [-2.0, -1.0, 0.0, 1.0, 2.0], "stress_GPa": [-3.05, -1.47, 0.0, 1.36, 2.62], "volume_change_per_unit_strain": 1.3, "band_gap_eV": [0.715, 0.735, 0.74, 0.598, 0.45], "charge_0": {"change_in_formation_energy_meV": [129, 64, 0, -62, -123], "mean_distance_from_Sn_to_its_4_nearest_Ge_Å": [2.573, 2.583, 2.593, 2.605, 2.614]}}, "uniaxial_stress_along_[1 1 0]": {"strain_%": [-1.0, 0.0, 1.0], "stress_GPa": [-1.42, 0.0, 1.35], "volume_change_per_unit_strain": 0.64, "band_gap_eV": [0.639, 0.74, 0.616], "charge_0": {"change_in_formation_energy_meV": [31, 0, -31], "mean_distance_from_Sn_to_its_4_nearest_Ge_Å": [2.588, 2.593, 2.598]}}}, "run_times": ["HSE06 relaxation and search for lower states of the perfect supercell, in the DFT code (256 atoms): 84 s on one H200.", "HSE06 relaxation and search for lower states, in the DFT code (256 atoms): 85 s on one H200.", "HSE06 relaxations and searches for lower states under strain of the perfect supercell, in the DFT code, 3 runs (256 atoms): 146 to 266 s each on one H200.", "HSE06 relaxations and searches for lower states under strain, in the DFT code (256 atoms): 598 s on one H200.", "DD-r²SCAN relaxation and search for lower states of the perfect supercell, in the DFT code (256 atoms): 108 s on one H200.", "DD-r²SCAN relaxation and search for lower states, in the DFT code (256 atoms): 98 s on one H200.", "r²SCAN relaxation and search for lower states of the perfect supercell, in the DFT code (256 atoms): 252 s on 32 vCPUs (AMD EPYC).", "r²SCAN relaxation and search for lower states, in the DFT code (256 atoms): 231 s on 32 vCPUs (AMD EPYC)."]}